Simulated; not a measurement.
{"material": "Fm-3m CaSe(100) on P6₃/mmc WS₂(0001)", "family": "junctions of semiconductors and insulators", "design": {"substrate": "WS2", "film": "CaSe", "fit": 1}, "method": "One abrupt interface between two stoichiometric slabs in vacuum, at 0 K, with the film strained to the substrate. Indices are on the axes of each space group's standard setting. Each crystal was relaxed beforehand in r²SCAN+rVV10 in VASP. The learned potential PET-MAD ranked its faces and endings, and with D3 chose the arrangement, and but for magnetic metals and some other magnets set the film's thinning and inner displacements and each slab's far face, which DFT holds as they are. r²SCAN+rVV10 in our DFT code (PAW, 480 eV, dipole correction) relaxed up to 6 Å on each side of the interface, and the same atoms of each slab alone, for up to three pairs of endings. The values are those of the pair with the highest work of separation less the cost of its two cuts, which is the potential's less what the bare slabs gain in DFT. Band edges are those of the unstrained bulk crystals in HSE06, plus any spin–orbit shift from r²SCAN in VASP, lined up by the atoms' potentials in each slab's middle, and followed to the interface along any field there.", "check_against_measurements": {"summary": "The valence offsets were compared with published measurements on 103 pairs, whatever face was measured, and the conduction offsets on 40, many of them derived from measured gaps. They were 0.91 and 0.93 eV off (root mean square). Half of the valence offsets were within 0.38 eV, but 19 missed by over 1 eV, and the worst by 3.9 eV. Sorted afterwards, those with a face that is said to be made neutral by a partly filled plane, or with a warning of a field, did no better than predicting no change, and those with a gap of over 6 eV were about 1.2 eV off. The work and the dipole are unchecked. About a fifth of the library was added after this comparison: most of its magnets, ordered alloys and semimetals, every crystal of over 24 atoms, and those with Pr, Nd or a noble gas.", "properties": {"valence offset": {"bar": "missed, with a mean error in a change of 0.92 eV, against a bar of 0.35 and 1.76 for predicting no change", "least_change_taken_as_resolved": "0.95 eV"}, "conduction offset": {"bar": "missed, with a mean error in a change of 0.70 eV, against a bar of 0.35 and 1.42 for predicting no change", "least_change_taken_as_resolved": "0.95 eV"}}}, "known_limit": "Our DFT code often warns that a k-mesh, which is shifted off Γ, lacks the crystal's symmetry. For 107 bulk crystals with that warning, the HSE06 gaps were within 0.1 eV of VASP's. Its effect on the slabs is untested.", "warnings": ["Nothing tests how far the two crystals would react in time, or whether this interface could be grown. Other faces, endings or oxygen contents can give very different values."], "substrate": {"formula": "WS2", "space_group": "P6_3/mmc", "lattice_lengths_A": [3.167, 3.167, 12.419], "face": "(0001)", "cells_in_the_ending": 1, "outer_planes_before_relaxing": "S, W at 1.6 Å", "on_the_relaxed_bare_face": "each element's outermost atom lies at a depth of 0.0 Å for S and 1.6 Å for W", "hse06_gap_eV": 1.5, "r2scan_rvv10_gap_without_spin_orbit_coupling_eV": 1.11, "spin_orbit_coupling_included": true, "bare_ionisation_energy_eV": 5.46, "bare_electron_affinity_eV": 3.95}, "film": {"formula": "CaSe", "space_group": "Fm-3m", "lattice_lengths_A": [5.92, 5.92, 5.92], "face": "(100)", "cells_in_the_ending": 1, "outer_planes_before_relaxing": "CaSe, CaSe at 3.0 Å", "on_the_relaxed_bare_face": "each element's outermost atom lies at a depth of 0.0 Å for Se and 0.1 Å for Ca", "note": "The lattice lengths are the unstrained crystal's, and the bare levels the strained film's.", "hse06_gap_eV": 2.85, "r2scan_rvv10_gap_without_spin_orbit_coupling_eV": 2.46, "spin_orbit_coupling_included": true, "bare_ionisation_energy_eV": 5.0, "bare_electron_affinity_eV": 2.16}, "fit": "6 cells of CaSe(100) on 12 of WS₂(0001), with [01-3] along [11-20], in 104.3 Å² and 228 atoms; the film is strained by +3.0% and −3.8% in the plane and +0.4% along its normal", "values": {"valence_offset_eV": 0.37, "conduction_offset_eV": 1.71, "work_of_separation_J_per_m2": 0.32, "shortest_distance_across_A": 3.34, "interface_dipole_eV": -0.09, "alignment": "staggered (type II), with the lower conduction edge in WS₂ and the higher valence edge in CaSe"}, "standard_errors": {}, "definitions": {"valence_offset_eV": "The film's valence edge less the substrate's.", "conduction_offset_eV": "The film's conduction edge less the substrate's.", "work_of_separation_J_per_m2": "The energy to part the interface into two relaxed slabs, with the film still strained.", "shortest_distance_across_A": "The shortest distance between an atom of the substrate and one of the film.", "interface_dipole_eV": "How far joining raises the film's levels against the substrate's, from where a common vacuum level puts them."}, "search": ["the learned potential PET-MAD, with D3's dispersion, relaxed 32 placings, and has a work of separation of 0.48 J/m² for this one", "WS₂ ends, before relaxing and in one cell of its face, in S, W at 1.6 Å", "CaSe ends, before relaxing and in one cell of its face, in CaSe, CaSe at 3.0 Å"], "other_endings": [], "bonding": "shortest distance across 3.34 Å (Ca–S, the film's atom first); contacts within 1.17 times their covalent radii and 0.7 Å of both atoms' shortest: none", "structure": {"cell_A": [[-9.502, 0.0, 0.0], [3.167, -10.972, 0.0], [0.0, 0.0, 56.0]], "symbols": "S W S S W S S W S S W S S W S S W S S W S S W S S W S S W S S W S S W S S W S S W S S W S S W S S W S S W S S W S S W S S W S S W S S W S S W S S W S S W S S W S S W S S W S S W S S W S S W S S W S S W S S W S S W S S W S S W S S W S S W S S W S S W S S W S S W S S W S S W S S W S S W S Ca Se Ca Se Ca Se Ca Se Ca Se Ca Se Ca Se Ca Se Ca Se Ca Se Ca Se Ca Se Ca Se Ca Se Ca Se Ca Se Ca Se Ca Se Ca Se Ca Se Ca Se Ca Se Ca Se Ca Se Ca Se Ca Se Ca Se Ca Se Ca Se Ca Se Ca Se Ca Se Ca Se Ca Se Ca Se Ca Se Ca Se Ca Se Ca Se Ca Se Ca Se Ca Se", "substrate_atoms": 144, "positions_from_the_learned_potential_A": [[-3.17, -7.32, 6.64], [-4.75, -6.4, 8.21], [-3.17, -7.31, 9.77], [-4.75, -6.4, 12.82], [-3.17, -7.31, 14.38], [-4.75, -6.4, 15.94], [-3.17, -7.31, 19.03], [-4.75, -6.4, 20.59], [-3.17, -7.31, 22.15], [-4.75, -6.4, 25.2], [-3.17, -7.31, 26.76], [-4.74, -6.38, 28.32], [-4.75, -4.57, 6.64], [-6.34, -3.66, 8.21], [-4.75, -4.57, 9.77], [-6.33, -3.66, 12.82], [-4.75, -4.57, 14.38], [-6.33, -3.66, 15.94], [-4.75, -4.57, 19.03], [-6.33, -3.66, 20.59], [-4.75, -4.57, 22.15], [-6.35, -3.65, 25.22], [-4.75, -4.57, 26.75], [-6.32, -3.67, 28.35], [-6.33, -1.83, 6.64], [-7.92, -0.92, 8.21], [-6.33, -1.83, 9.77], [-7.92, -0.91, 12.82], [-6.33, -1.83, 14.38], [-7.92, -0.91, 15.94], [-6.33, -1.83, 19.03], [-7.92, -0.91, 20.59], [-6.33, -1.83, 22.15], [-7.91, -0.92, 25.2], [-6.34, -1.82, 26.79], [-7.94, -0.9, 28.31], [0.0, -7.32, 6.64], [-1.58, -6.4, 8.21], [0.0, -7.31, 9.77], [-1.58, -6.4, 12.82], [0.0, -7.31, 14.38], [-1.58, -6.4, 15.94], [0.0, -7.31, 19.03], [-1.58, -6.4, 20.59], [0.0, -7.31, 22.15], [-1.57, -6.41, 25.21], [0.0, -7.31, 26.79], [-1.6, -6.39, 28.34], [-1.58, -4.57, 6.64], [-3.17, -3.66, 8.21], [-1.58, -4.57, 9.77], [-3.17, -3.66, 12.82], [-1.58, -4.57, 14.38], [-3.17, -3.66, 15.94], [-1.58, -4.57, 19.03], [-3.17, -3.66, 20.59], [-1.58, -4.57, 22.15], [-3.16, -3.66, 25.19], [-1.58, -4.57, 26.76], [-3.16, -3.66, 28.29], [-3.17, -1.83, 6.64], [-4.75, -0.92, 8.21], [-3.17, -1.83, 9.77], [-4.75, -0.91, 12.82], [-3.17, -1.83, 14.38], [-4.75, -0.91, 15.94], [-3.17, -1.83, 19.03], [-4.75, -0.91, 20.59], [-3.17, -1.83, 22.15], [-4.76, -0.9, 25.22], [-3.17, -1.83, 26.76], [-4.74, -0.92, 28.35], [-1.58, -10.06, 6.64], [-3.17, -9.14, 8.21], [-1.58, -10.06, 9.77], [-3.17, -9.14, 12.82], [-1.58, -10.06, 14.38], [-3.17, -9.14, 15.94], [-1.58, -10.06, 19.03], [-3.17, -9.14, 20.59], [-1.58, -10.06, 22.15], [-3.16, -9.15, 25.21], [-1.58, -10.05, 26.79], [-3.19, -9.14, 28.33], [-6.33, -7.32, 6.64], [1.58, -6.4, 8.21], [-6.33, -7.31, 9.77], [1.58, -6.4, 12.82], [-6.33, -7.31, 14.38], [1.58, -6.4, 15.94], [-6.33, -7.31, 19.03], [1.58, -6.4, 20.59], [-6.33, -7.31, 22.15], [1.58, -6.4, 25.23], [-6.33, -7.31, 26.77], [1.59, -6.41, 28.35], [-7.92, -4.57, 6.64], [-0.0, -3.66, 8.21], [-7.92, -4.57, 9.77], [0.0, -3.66, 12.82], [-7.92, -4.57, 14.38], [0.0, -3.66, 15.94], [-7.92, -4.57, 19.03], [0.0, -3.66, 20.59], [-7.92, -4.57, 22.15], [0.01, -3.66, 25.2], [-7.92, -4.57, 26.79], [-0.01, -3.63, 28.33], [0.0, -1.83, 6.64], [-1.58, -0.92, 8.21], [0.0, -1.83, 9.77], [-1.58, -0.91, 12.82], [0.0, -1.83, 14.38], [-1.58, -0.91, 15.94], [0.0, -1.83, 19.03], [-1.58, -0.91, 20.59], [0.0, -1.83, 22.15], [-1.59, -0.9, 25.19], [-0.0, -1.82, 26.75], [-1.58, -0.93, 28.32], [1.58, -10.06, 6.64], [-0.0, -9.14, 8.21], [1.58, -10.06, 9.77], [0.0, -9.14, 12.82], [1.58, -10.06, 14.38], [0.0, -9.14, 15.94], [1.58, -10.06, 19.03], [0.0, -9.14, 20.59], [1.58, -10.06, 22.15], [0.0, -9.14, 25.23], [1.59, -10.06, 26.78], [0.01, -9.14, 28.35], [-4.75, -10.06, 6.64], [-6.34, -9.14, 8.21], [-4.75, -10.06, 9.77], [-6.33, -9.14, 12.82], [-4.75, -10.06, 14.38], [-6.33, -9.14, 15.94], [-4.75, -10.06, 19.03], [-6.33, -9.14, 20.59], [-4.75, -10.06, 22.15], [-6.34, -9.14, 25.2], [-4.76, -10.05, 26.75], [-6.33, -9.14, 28.34], [1.01, -7.93, 49.24], [-1.89, -8.85, 49.36], [-1.89, -8.85, 46.38], [1.01, -7.93, 46.34], [1.01, -7.94, 43.4], [-1.89, -8.85, 43.4], [-1.89, -8.85, 40.43], [1.01, -7.94, 40.43], [1.01, -7.94, 37.46], [-1.89, -8.85, 37.46], [-1.89, -8.85, 34.47], [1.01, -7.94, 34.5], [1.01, -7.94, 31.48], [-1.89, -8.85, 31.57], [-0.57, -2.45, 49.24], [-3.48, -3.36, 49.36], [-3.47, -3.36, 46.38], [-0.58, -2.45, 46.34], [-0.57, -2.45, 43.4], [-3.48, -3.36, 43.4], [-3.48, -3.36, 40.43], [-0.57, -2.45, 40.43], [-0.57, -2.45, 37.46], [-3.48, -3.36, 37.46], [-3.48, -3.36, 34.48], [-0.57, -2.45, 34.5], [-0.57, -2.45, 31.49], [-3.49, -3.36, 31.61], [-4.27, -0.62, 49.24], [-7.17, -1.53, 49.36], [-7.17, -1.53, 46.38], [-4.27, -0.62, 46.34], [-4.27, -0.62, 43.4], [-7.17, -1.54, 43.4], [-7.17, -1.54, 40.43], [-4.27, -0.62, 40.43], [-4.27, -0.62, 37.46], [-7.17, -1.54, 37.46], [-7.17, -1.54, 34.47], [-4.27, -0.62, 34.52], [-4.28, -0.62, 31.54], [-7.16, -1.54, 31.58], [-4.8, -9.76, 49.24], [1.8, -10.68, 49.36], [1.81, -10.68, 46.38], [-4.8, -9.76, 46.34], [-4.8, -9.76, 43.4], [1.8, -10.68, 43.4], [1.8, -10.68, 40.43], [-4.8, -9.76, 40.43], [-4.8, -9.76, 37.46], [1.8, -10.68, 37.46], [1.81, -10.68, 34.46], [-4.79, -9.77, 34.5], [-4.8, -9.77, 31.49], [1.8, -10.67, 31.57], [-2.68, -6.11, 49.24], [-5.59, -7.02, 49.36], [-5.58, -7.02, 46.38], [-2.69, -6.11, 46.34], [-2.68, -6.11, 43.4], [-5.59, -7.02, 43.4], [-5.59, -7.02, 40.43], [-2.68, -6.11, 40.43], [-2.68, -6.11, 37.46], [-5.59, -7.02, 37.46], [-5.59, -7.03, 34.47], [-2.69, -6.11, 34.5], [-2.68, -6.11, 31.5], [-5.61, -7.03, 31.57], [-6.38, -4.28, 49.24], [0.22, -5.19, 49.36], [0.22, -5.19, 46.38], [-6.38, -4.28, 46.34], [-6.38, -4.28, 43.4], [0.22, -5.19, 43.4], [0.22, -5.19, 40.43], [-6.38, -4.28, 40.43], [-6.38, -4.28, 37.46], [0.22, -5.19, 37.46], [0.21, -5.2, 34.46], [-6.39, -4.28, 34.51], [-6.38, -4.28, 31.54], [0.21, -5.2, 31.57]], "relaxed_positions_A": [[-3.17, -7.32, 6.64], [-4.75, -6.4, 8.21], [-3.17, -7.31, 9.77], [-4.75, -6.4, 12.82], [-3.17, -7.31, 14.38], [-4.75, -6.4, 15.94], [-3.17, -7.31, 19.03], [-4.75, -6.4, 20.59], [-3.17, -7.31, 22.15], [-4.75, -6.4, 25.2], [-3.17, -7.31, 26.77], [-4.74, -6.39, 28.33], [-4.75, -4.57, 6.64], [-6.34, -3.66, 8.21], [-4.75, -4.57, 9.77], [-6.33, -3.66, 12.82], [-4.75, -4.57, 14.38], [-6.33, -3.66, 15.94], [-4.75, -4.57, 19.03], [-6.33, -3.66, 20.59], [-4.75, -4.57, 22.15], [-6.35, -3.65, 25.23], [-4.75, -4.57, 26.77], [-6.33, -3.66, 28.36], [-6.33, -1.83, 6.64], [-7.92, -0.92, 8.21], [-6.33, -1.83, 9.77], [-7.92, -0.91, 12.82], [-6.33, -1.83, 14.38], [-7.92, -0.91, 15.94], [-6.33, -1.83, 19.03], [-7.92, -0.91, 20.59], [-6.33, -1.83, 22.15], [-7.91, -0.92, 25.2], [-6.34, -1.82, 26.8], [-7.94, -0.9, 28.32], [0.0, -7.32, 6.64], [-1.58, -6.4, 8.21], [0.0, -7.31, 9.77], [-1.58, -6.4, 12.82], [0.0, -7.31, 14.38], [-1.58, -6.4, 15.94], [0.0, -7.31, 19.03], [-1.58, -6.4, 20.59], [0.0, -7.31, 22.15], [-1.58, -6.4, 25.22], [0.0, -7.31, 26.8], [-1.6, -6.39, 28.35], [-1.58, -4.57, 6.64], [-3.17, -3.66, 8.21], [-1.58, -4.57, 9.77], [-3.17, -3.66, 12.82], [-1.58, -4.57, 14.38], [-3.17, -3.66, 15.94], [-1.58, -4.57, 19.03], [-3.17, -3.66, 20.59], [-1.58, -4.57, 22.15], [-3.17, -3.65, 25.2], [-1.59, -4.57, 26.77], [-3.16, -3.66, 28.31], [-3.17, -1.83, 6.64], [-4.75, -0.92, 8.21], [-3.17, -1.83, 9.77], [-4.75, -0.91, 12.82], [-3.17, -1.83, 14.38], [-4.75, -0.91, 15.94], [-3.17, -1.83, 19.03], [-4.75, -0.91, 20.59], [-3.17, -1.83, 22.15], [-4.76, -0.91, 25.23], [-3.17, -1.83, 26.77], [-4.74, -0.91, 28.36], [-1.58, -10.06, 6.64], [-3.17, -9.14, 8.21], [-1.58, -10.06, 9.77], [-3.17, -9.14, 12.82], [-1.58, -10.06, 14.38], [-3.17, -9.14, 15.94], [-1.58, -10.06, 19.03], [-3.17, -9.14, 20.59], [-1.58, -10.06, 22.15], [-3.16, -9.14, 25.21], [-1.59, -10.05, 26.8], [-3.19, -9.14, 28.34], [-6.33, -7.32, 6.64], [1.58, -6.4, 8.21], [-6.33, -7.31, 9.77], [1.58, -6.4, 12.82], [-6.33, -7.31, 14.38], [1.58, -6.4, 15.94], [-6.33, -7.31, 19.03], [1.58, -6.4, 20.59], [-6.33, -7.31, 22.15], [1.58, -6.4, 25.23], [-6.33, -7.31, 26.78], [1.59, -6.41, 28.36], [-7.92, -4.57, 6.64], [-0.0, -3.66, 8.21], [-7.92, -4.57, 9.77], [0.0, -3.66, 12.82], [-7.92, -4.57, 14.38], [0.0, -3.66, 15.94], [-7.92, -4.57, 19.03], [0.0, -3.66, 20.59], [-7.92, -4.57, 22.15], [0.01, -3.66, 25.21], [-7.92, -4.57, 26.8], [-0.01, -3.64, 28.34], [0.0, -1.83, 6.64], [-1.58, -0.92, 8.21], [0.0, -1.83, 9.77], [-1.58, -0.91, 12.82], [0.0, -1.83, 14.38], [-1.58, -0.91, 15.94], [0.0, -1.83, 19.03], [-1.58, -0.91, 20.59], [0.0, -1.83, 22.15], [-1.59, -0.91, 25.2], [-0.0, -1.82, 26.76], [-1.58, -0.93, 28.33], [1.58, -10.06, 6.64], [-0.0, -9.14, 8.21], [1.58, -10.06, 9.77], [0.0, -9.14, 12.82], [1.58, -10.06, 14.38], [0.0, -9.14, 15.94], [1.58, -10.06, 19.03], [0.0, -9.14, 20.59], [1.58, -10.06, 22.15], [-0.0, -9.14, 25.23], [1.58, -10.06, 26.78], [0.01, -9.14, 28.36], [-4.75, -10.06, 6.64], [-6.34, -9.14, 8.21], [-4.75, -10.06, 9.77], [-6.33, -9.14, 12.82], [-4.75, -10.06, 14.38], [-6.33, -9.14, 15.94], [-4.75, -10.06, 19.03], [-6.33, -9.14, 20.59], [-4.75, -10.06, 22.15], [-6.34, -9.14, 25.21], [-4.76, -10.06, 26.76], [-6.33, -9.14, 28.34], [1.01, -7.94, 49.31], [-1.89, -8.85, 49.42], [-1.89, -8.85, 46.45], [1.01, -7.94, 46.41], [1.01, -7.94, 43.47], [-1.89, -8.85, 43.47], [-1.89, -8.85, 40.5], [1.01, -7.94, 40.5], [1.01, -7.94, 37.53], [-1.89, -8.85, 37.53], [-1.89, -8.85, 34.56], [1.01, -7.94, 34.58], [1.01, -7.94, 31.66], [-1.88, -8.85, 31.6], [-0.57, -2.45, 49.31], [-3.48, -3.36, 49.42], [-3.47, -3.36, 46.45], [-0.58, -2.45, 46.41], [-0.57, -2.45, 43.47], [-3.48, -3.37, 43.47], [-3.48, -3.37, 40.5], [-0.57, -2.45, 40.5], [-0.57, -2.45, 37.53], [-3.48, -3.37, 37.53], [-3.48, -3.37, 34.57], [-0.57, -2.45, 34.58], [-0.57, -2.45, 31.67], [-3.48, -3.36, 31.63], [-4.27, -0.62, 49.31], [-7.17, -1.53, 49.42], [-7.17, -1.53, 46.45], [-4.27, -0.62, 46.41], [-4.27, -0.62, 43.47], [-7.17, -1.54, 43.47], [-7.17, -1.54, 40.5], [-4.27, -0.62, 40.5], [-4.27, -0.62, 37.53], [-7.17, -1.54, 37.53], [-7.17, -1.54, 34.56], [-4.27, -0.62, 34.58], [-4.28, -0.63, 31.66], [-7.16, -1.54, 31.62], [-4.8, -9.76, 49.31], [1.8, -10.68, 49.42], [1.81, -10.68, 46.45], [-4.8, -9.76, 46.41], [-4.8, -9.77, 43.47], [1.8, -10.68, 43.47], [1.8, -10.68, 40.5], [-4.8, -9.77, 40.5], [-4.8, -9.77, 37.53], [1.8, -10.68, 37.53], [1.8, -10.68, 34.56], [-4.79, -9.77, 34.58], [-4.8, -9.76, 31.67], [1.81, -10.68, 31.61], [-2.68, -6.11, 49.31], [-5.59, -7.02, 49.42], [-5.58, -7.02, 46.45], [-2.69, -6.11, 46.41], [-2.68, -6.11, 43.47], [-5.59, -7.02, 43.47], [-5.59, -7.02, 40.5], [-2.68, -6.11, 40.5], [-2.68, -6.11, 37.53], [-5.59, -7.02, 37.53], [-5.59, -7.02, 34.56], [-2.68, -6.11, 34.58], [-2.67, -6.11, 31.66], [-5.6, -7.03, 31.61], [-6.38, -4.28, 49.31], [0.22, -5.19, 49.42], [0.22, -5.19, 46.45], [-6.38, -4.28, 46.41], [-6.38, -4.28, 43.47], [0.22, -5.19, 43.47], [0.22, -5.19, 40.5], [-6.38, -4.28, 40.5], [-6.38, -4.28, 37.53], [0.22, -5.19, 37.53], [0.22, -5.2, 34.56], [-6.38, -4.28, 34.58], [-6.38, -4.28, 31.66], [0.22, -5.2, 31.6]], "largest_force_eV_per_A": 0.044}, "run_times": ["structure search with the learned potential PET-MAD and D3 (228 atoms): 216 s on 16 vCPUs (AMD EPYC).", "r²SCAN+rVV10 potentials and edges of a bulk crystal in our DFT code, 2 runs (2 to 6 atoms): 7 to 9 s each on 16 vCPUs (AMD EPYC).", "HSE06 band edges of a bulk crystal in our DFT code, 2 runs (2 to 6 atoms): 5 to 10 s each on 16 vCPUs (AMD EPYC).", "r²SCAN+rVV10 relaxation of a slab in our DFT code, 3 runs (84 to 228 atoms): 97 to 605 s each on 16 vCPUs (AMD EPYC, Intel Xeon).", "r²SCAN+rVV10 single point of a slab in our DFT code, 3 runs (84 to 228 atoms): 46 to 264 s each on 16 vCPUs (AMD EPYC, Intel Xeon)."]}